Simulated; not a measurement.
{"property": "segregation of a dopant, solute or vacancy to a planar fault", "host": "SiC", "host_structure": "4H", "fault": "stacking fault (4,1) on (0 0 0 1)", "guest": "Al on a site of Si, at a charge of −1", "series": ["Guests on sites of Si at the stacking fault (4,1) on (0 0 0 1) in 4H-SiC"], "definition": "A segregation energy is that of the cell with the guest at a site, less that with it at the reference, 10.4 Å from the fault's middle. A negative one means that the fault binds the guest. The fault's numbers are Zhdanov's, counted towards the Si face. The cell has a uniform background of opposite charge, and no free carriers. The record is for this charge alone, which needn't be the stable one. The fault is polar: in r²SCAN an electron's potential energy steps by −0.068 eV across it, as the height rises towards the cation face. So a negative guest lies 0.068 eV higher anywhere below the fault, until free carriers screen the step. Its energies are shifted to count from the crystal on the other side, with the repeated cell's own field taken out. Every method takes r²SCAN's step, so they agree more than they otherwise would. The perfect crystal has two unlike sites, and the reference is the lower, which is hexagonal. Far from the fault the cubic one lies 0.009 eV higher in r²SCAN, and that much of such a site's energy isn't the fault's doing.", "method": "r²SCAN in VASP 6.6.1, with plane waves and PAW, in a fixed periodic cell of 216 sites, in which the faults lie 23 Å apart and the guest 10.7 Å from its images. The learned potential PET-MAD, which knows no charge, relaxed 24 starts, with the guest or its neighbours pushed off each site. r²SCAN relaxed every atom, from each ideal site, shaken and without symmetry. It took the PAW files C, Si and Al, and our own optimiser moved the atoms. Any Bader charges are critic2's, on VASP's grid, and any moments are within the PAW spheres. The plane waves had a cutoff of 500 eV, with Gaussian smearing of 0.01 eV, and energies are taken to zero width. The k-mesh was 2×2×1, shifted off Γ. Each final structure was run with and without spin, unless it had closed shells and a gap of over 0.4 eV, and the lower state kept. HSE06 and PBEsol repeated the main sites as single points on r²SCAN's structures, at 500 and 500 eV. The structures were scaled by 1.001 for PBEsol, which brings the pure host to that functional's own volume. HSE06 began from r²SCAN's spin, at the one k-point (¼, ¼, ¼) and with a coarser grid for the orbitals, and its energies add r²SCAN's change from those to its own mesh and grid. There is no spin–orbit coupling, and no vibration or temperature. Neighbours are listed out to 2.30 Å, or to 1.22 times the nearest one's distance if that is more. The clean fault's and the perfect crystal's values are from smaller cells, with their own meshes and cutoffs. VASP's warning BRMIX is harmless where it comes from starting a charged cell with neutral atoms' densities.", "known_errors": "No segregation energy has been checked against a measurement. Wider or longer cells moved ten guests' energies by 0.003 eV (3%) on average, and at most by 0.019. A search with about three times the starts, and harder shakes, changed one of 32 cases drawn at random by over 0.01 eV: an interstitial H, by 0.08. None of those guests had a lone pair. Any checks and tests that are quoted were made in another program, our DFT code, on like cells. On 33 cases in semiconductors, the two programs' segregation energies differed on average by 0.005 eV (2%) in r²SCAN and 0.004 (2%) in HSE06, and at most by 0.04 of 1.5 eV.", "segregation_energy_on_the_site_nearest_the_fault's_middle_eV": {"r2SCAN": 0.014, "HSE06": 0.012, "PBEsol": 0.018}, "agreement": "The methods agree on the sign. They span 0.006, or 41% of their mean size.", "lowest_site_near_the_fault": {"height_ang": 2.82, "segregation_energy_eV": {"r2SCAN": -0.065, "HSE06": -0.069, "PBEsol": -0.062}}, "sites": [{"height_ang": 0.31, "segregation_energy_eV": {"r2SCAN": 0.014, "HSE06": 0.012, "PBEsol": 0.018}, "r2SCAN": {"without_the_guest": {"stacking": "cubic", "neighbours_ang": "3 C at 1.883, 1 C at 1.888"}, "neighbours_ang": "3 C at 1.969, 1 C at 1.979", "move_off_the_site_ang": 0.0, "bader_charge_e": 2.3, "gap_on_a_mesh_that_misses_the_band_edges_eV": 2.57}}, {"height_ang": -2.21, "segregation_energy_eV": {"r2SCAN": 0.082, "HSE06": 0.084, "PBEsol": 0.085}, "r2SCAN": {"without_the_guest": {"stacking": "cubic", "neighbours_ang": "3 C at 1.883, 1 C at 1.888"}, "neighbours_ang": "3 C at 1.970, 1 C at 1.978", "move_off_the_site_ang": 0.0, "bader_charge_e": 2.3, "gap_on_a_mesh_that_misses_the_band_edges_eV": 2.49}}, {"height_ang": 2.82, "segregation_energy_eV": {"r2SCAN": -0.065, "HSE06": -0.069, "PBEsol": -0.062}, "r2SCAN": {"without_the_guest": {"stacking": "hexagonal", "neighbours_ang": "3 C at 1.885, 1 C at 1.893"}, "neighbours_ang": "3 C at 1.971, 1 C at 1.981", "move_off_the_site_ang": 0.0, "bader_charge_e": 2.3, "gap_on_a_mesh_that_misses_the_band_edges_eV": 2.48}}, {"height_ang": -4.72, "segregation_energy_eV": {"r2SCAN": 0.086}, "r2SCAN": {"without_the_guest": {"stacking": "cubic", "neighbours_ang": "3 C at 1.882, 1 C at 1.888"}, "neighbours_ang": "3 C at 1.971, 1 C at 1.982", "move_off_the_site_ang": 0.01, "bader_charge_e": 2.3, "gap_on_a_mesh_that_misses_the_band_edges_eV": 2.36}}, {"height_ang": -9.76, "segregation_energy_eV": {"r2SCAN": 0.077}, "r2SCAN": {"without_the_guest": {"stacking": "cubic", "neighbours_ang": "3 C at 1.882, 1 C at 1.887"}, "neighbours_ang": "3 C at 1.971, 1 C at 1.982", "move_off_the_site_ang": 0.01, "bader_charge_e": 2.3, "gap_on_a_mesh_that_misses_the_band_edges_eV": 2.22}}, {"height_ang": 10.38, "role": "the reference", "stands_at_eV": 0.0, "r2SCAN": {"without_the_guest": {"stacking": "hexagonal", "neighbours_ang": "3 C at 1.885, 1 C at 1.893"}, "neighbours_ang": "3 C at 1.971, 1 C at 1.981", "move_off_the_site_ang": 0.0, "bader_charge_e": 2.3, "gap_on_a_mesh_that_misses_the_band_edges_eV": 2.22}}], "clean_fault_r2SCAN": {"energy_mJ_per_m2": 15.2, "expansion_along_the_normal_ang": -0.001, "volume_for_each_site_ang3": 10.31}, "perfect_crystal_r2SCAN": {"space_group": "P6_3mc (186)", "unstrained_cell_to_which_the_indices_refer": {"a_ang": 3.076, "b_ang": 3.076, "c_ang": 10.071, "alpha": 90.0, "beta": 90.0, "gamma": 120.0}, "bulk_modulus_at_fixed_shape_and_sites_GPa": 228, "unstrained_gap_on_its_own_denser_mesh_eV": 2.61}, "structures_r2SCAN": {"about": "The atoms are those nearest the guest, in Å from it, with z along the fault's normal.", "cell_ang": [[9.228, -5.328, 0.0], [0.0, 10.655, 0.0], [0.0, 0.0, 22.658]], "at_a_height_of_0.31_ang": ["Al 0.000 0.000 0.000", "C -1.608 -0.928 -0.655", "C 0.000 1.857 -0.655", "C 1.608 -0.929 -0.655", "C 0.000 0.000 1.979", "Si 1.525 2.670 -0.010", "Si 3.074 -0.015 -0.010", "Si -1.550 -0.894 -2.501", "Si -0.001 1.788 -2.501", "Si 1.548 -0.894 -2.501", "Si -1.550 -2.655 -0.010", "Si 1.550 -2.656 -0.010", "Si -3.075 -0.015 -0.010", "Si -1.525 2.670 -0.010", "Si -1.527 0.882 2.524", "Si 1.528 0.882 2.525", "Si 0.000 -1.764 2.525"], "at_the_reference": ["Al 0.000 0.000 0.000", "C -1.608 -0.929 -0.661", "C 1.608 -0.929 -0.661", "C 0.000 1.857 -0.661", "C 0.000 0.000 1.981", "Si 1.524 2.670 -0.013", "Si 3.074 -0.016 -0.013", "Si -1.551 -2.655 -0.013", "Si 1.551 -2.655 -0.013", "Si -3.075 -0.016 -0.013", "Si -1.524 2.670 -0.013", "Si -1.527 -0.882 2.520", "Si 1.527 -0.882 2.520", "Si 0.000 1.763 2.520", "Si -1.549 -0.894 -2.507", "Si 1.548 -0.894 -2.507", "Si 0.000 1.788 -2.506"]}, "run_times": ["r²SCAN relaxation of the perfect crystal, in VASP (8 atoms): 614 s on 16 vCPUs (AMD EPYC).", "r²SCAN relaxation of a fault, with single points of it and of the perfect crystal, in VASP, 2 runs (18 to 42 atoms): 239 to 619 s each on 32 vCPUs (AMD EPYC, Intel Xeon).", "a search of a guest's sites and forms on the learned potential PET-MAD (216 atoms): 167 s on 16 vCPUs (AMD EPYC).", "r²SCAN runs of the wide cell without a guest, in VASP, 2 runs (216 atoms): 477 to 3,154 s each on 32 vCPUs (AMD EPYC).", "r²SCAN relaxation and single point of a guest at one site, in VASP, 6 runs (216 atoms): 1,916 to 3,034 s each on 32 vCPUs (AMD EPYC, Intel Xeon).", "HSE06 single points on r²SCAN's structures, in VASP, 4 runs (216 atoms): 1,090 to 1,755 s each on 32 vCPUs (AMD EPYC).", "PBEsol search for the perfect crystal's volume, in VASP (8 atoms): 41 s on 16 vCPUs (AMD EPYC).", "PBEsol single points on r²SCAN's structures, in VASP, 4 runs (216 atoms): 204 to 283 s each on 32 vCPUs (AMD EPYC)."]}